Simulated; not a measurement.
{"formula": "Cm2O3", "space_group": "P-3m1", "property": "effective masses", "method": {"name": "r²SCAN without spin–orbit coupling or phonons, as the bare bands' conductivity masses, averaged over each edge's carriers at 300 K", "program": "The DFT code and BoltzTraP2 26.3.1"}, "notes": ["A carrier's mass is the harmonic mean over directions.", "The distance to the next band is the least at one k-point, among the states within 0.1 eV of the edge.", "The masses are averaged over magnetic domains.", "The moments are held in their order, which a real crystal may have lost at 300 K. Another order, even of nearly the same energy, can halve or double a heavy mass.", "The magnetic cell is 4 times as large as the crystal's primitive cell. That folds the bands, so the next band can be the same one, brought from another wavevector.", "In reality an actinide's 5f bands are much changed by spin–orbit coupling and by correlation, which are left out, so the figures for any edge that is made of them are only a rough guide.", "The remaining notes are on the crystal's structure and ground state.", "Nearly all the compounds of Cm from which the hull is built are copies of like elements' compounds, so a missing competing phase is likelier than usual.", "The gap in r²SCAN is typically 20 to 30% too narrow, by our tests.", "With spin–orbit coupling a gap in r²SCAN is usually too narrow, so it needn't be nearer the real one than the gap without.", "r²SCAN can choose the wrong magnetic order, or give one to a crystal that really has none."], "caution": "Some of these results are doubtful; see the notes after them.", "values": {"electron_mass_mₑ": 0.58, "electron_masses_by_direction_mₑ": {"in the ab plane": 0.57, "along c": 0.59}, "electron_density_of_states_mass_mₑ": 0.53, "effective_density_of_conduction_states_at_300_K_per_cm3": 9.6e+18, "distance_to_the_next_conduction_band_of_its_spin_eV": 0.13, "hole_mass_mₑ": 3.5, "hole_masses_by_direction_mₑ": {"in the ab plane": 3.4, "along c": 3.6}, "hole_density_of_states_mass_mₑ": 4.7, "effective_density_of_valence_states_at_300_K_per_cm3": 2.6e+20, "distance_to_the_next_valence_band_of_its_spin_eV": 0.0}, "structure": {"cell": {"a": 3.801, "c": 5.982}, "sites": [["Cm", "2d", "1/3", "2/3", 0.2473], ["O", "1a", 0, 0, 0], ["O", "2d", "1/3", "2/3", 0.643]], "relaxed_in": "r²SCAN", "starting_structure": "a guess, made by putting other elements into another crystal's structure, with its cell estimated from like compounds, by learned potentials and a fit to DFT's volumes"}, "ground_state": {"method": "r²SCAN", "program": "dft", "energy_above_hull_meV_per_atom": 8, "magnetic_order": "antiferromagnetic"}, "notes_on_the_results": {"notes": ["The remaining notes are on the crystal's structure and ground state.", "The crystal lies 8 meV per atom above another structure of this formula, one built by analogy with a form of Sm₂O₃, in space group Ia-3."], "on_the_method": {"known_error": "We have no test on magnets or on bands as narrow as its holes', whose masses depend strongly on the functional, and whose real carriers often hop as small polarons."}}, "run_times": {"this_property": ["r²SCAN single point with band energies, 9 runs (20 atoms, 252 k-points, spin-polarised): from 81 s (bands at 6 k-points) to 2.9 min (bands at 224 k-points) on 16 vCPUs (Intel Xeon), summing to 19 min.", "BoltzTraP2, band interpolation and Boltzmann transport (20 atoms, 20 bands, 548 irreducible k-points): 39 s on 4 vCPUs (AMD EPYC).", "Together these used 5.0 vCPU-hours."]}}